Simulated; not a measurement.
{"material": "Fm-3m BaF₂(110) on P2₁3 FeSi(110)", "family": "junctions of semiconductors and insulators", "design": {"substrate": "FeSi", "film": "BaF2", "fit": 1}, "method": "One abrupt interface between two stoichiometric slabs in vacuum, at 0 K, with the film strained to the substrate. Indices are on the axes of each space group's standard setting. Each crystal was relaxed beforehand in r²SCAN+rVV10 in VASP. The learned potential PET-MAD ranked its faces and endings, and with D3 chose the arrangement, and but for magnetic metals and some other magnets set the film's thinning and inner displacements and each slab's far face, which DFT holds as they are. r²SCAN+rVV10 in our DFT code (PAW, 480 eV, dipole correction) relaxed up to 6 Å on each side of the interface, and the same atoms of each slab alone, for up to three pairs of endings. The values are those of the pair with the highest work of separation less the cost of its two cuts, which is the potential's less what the bare slabs gain in DFT. Band edges are those of the unstrained bulk crystals in HSE06, plus any spin–orbit shift from r²SCAN in VASP, lined up by the atoms' potentials in each slab's middle, and followed to the interface along any field there.", "check_against_measurements": {"summary": "The valence offsets were compared with published measurements on 103 pairs, whatever face was measured, and the conduction offsets on 40, many of them derived from measured gaps. They were 0.91 and 0.93 eV off (root mean square). Half of the valence offsets were within 0.38 eV, but 19 missed by over 1 eV, and the worst by 3.9 eV. Sorted afterwards, those with a face that is said to be made neutral by a partly filled plane, or with a warning of a field, did no better than predicting no change, and those with a gap of over 6 eV were about 1.2 eV off. The work and the dipole are unchecked. About a fifth of the library was added after this comparison: most of its magnets, ordered alloys and semimetals, every crystal of over 24 atoms, and those with Pr, Nd or a noble gas.", "properties": {"valence offset": {"bar": "missed, with a mean error in a change of 0.92 eV, against a bar of 0.35 and 1.76 for predicting no change", "least_change_taken_as_resolved": "0.95 eV"}, "conduction offset": {"bar": "missed, with a mean error in a change of 0.70 eV, against a bar of 0.35 and 1.42 for predicting no change", "least_change_taken_as_resolved": "0.95 eV"}}}, "known_limit": "Our DFT code often warns that a k-mesh, which is shifted off Γ, lacks the crystal's symmetry. For 107 bulk crystals with that warning, the HSE06 gaps were within 0.1 eV of VASP's. Its effect on the slabs is untested.", "warnings": ["FeSi is taken to have no magnetic order, and so has no spin here, whether or not r²SCAN would give it a moment.", "Nothing tests how far the two crystals would react in time, or whether this interface could be grown. Other faces, endings or oxygen contents can give very different values."], "caution": "Some of these results are doubtful; see the notes after them.", "substrate": {"formula": "FeSi", "space_group": "P2_13", "lattice_lengths_A": [4.399, 4.399, 4.399], "face": "(110)", "cells_in_the_ending": 1, "outer_planes_before_relaxing": "Si, FeSi at 0.6 Å, Fe₂ at 1.3 Å, FeSi at 2.1 Å", "on_the_relaxed_bare_face": "each element's outermost atom lies at a depth of 0.0 Å for Si and 0.6 Å for Fe", "hse06_gap_eV": 1.46, "r2scan_rvv10_gap_without_spin_orbit_coupling_eV": 0.33, "spin_orbit_coupling_included": false, "bare_ionisation_energy_eV": 5.96, "bare_electron_affinity_eV": 4.5}, "film": {"formula": "BaF2", "space_group": "Fm-3m", "lattice_lengths_A": [6.155, 6.155, 6.155], "face": "(110)", "cells_in_the_ending": 1, "outer_planes_before_relaxing": "BaF₂, BaF₂ at 2.2 Å", "on_the_relaxed_bare_face": "each element's outermost atom lies at a depth of 0.0 Å for F and 0.1 Å for Ba", "note": "The lattice lengths are the unstrained crystal's, and the bare levels the strained film's.", "hse06_gap_eV": 8.84, "r2scan_rvv10_gap_without_spin_orbit_coupling_eV": 7.31, "spin_orbit_coupling_included": true, "bare_ionisation_energy_eV": 8.25, "bare_electron_affinity_eV": -0.58}, "fit": "1 cell of BaF₂(110) on 1 of FeSi(110), with [1-10] along [001], in 27.4 Å² and 91 atoms; the film is strained by +1.1% and +1.1% in the plane and −0.8% along its normal", "values": {"valence_offset_eV": -4.99, "conduction_offset_eV": 2.39, "work_of_separation_J_per_m2": 0.74, "shortest_distance_across_A": 1.77, "interface_dipole_eV": -2.69, "alignment": "straddling (type I), with the lower conduction edge in FeSi and the higher valence edge in FeSi"}, "standard_errors": {}, "definitions": {"valence_offset_eV": "The film's valence edge less the substrate's.", "conduction_offset_eV": "The film's conduction edge less the substrate's.", "work_of_separation_J_per_m2": "The energy to part the interface into two relaxed slabs, with the film still strained.", "shortest_distance_across_A": "The shortest distance between an atom of the substrate and one of the film.", "interface_dipole_eV": "How far joining raises the film's levels against the substrate's, from where a common vacuum level puts them."}, "search": ["the learned potential PET-MAD, with D3's dispersion, relaxed 32 placings, and has a work of separation of 0.77 J/m² for this one", "FeSi ends, before relaxing and in one cell of its face, in Si, FeSi at 0.6 Å, Fe₂ at 1.3 Å, FeSi at 2.1 Å", "BaF₂ ends, before relaxing and in one cell of its face, in BaF₂, BaF₂ at 2.2 Å"], "other_endings": [], "bonding": "shortest distance across 1.77 Å (F–Si, the film's atom first); contacts within 1.17 times their covalent radii and 0.7 Å of both atoms' shortest: F–Si 3.7 per nm² at 1.77 Å, Ba–Si 3.7 per nm² at 3.49 Å, Ba–Fe 11.0 per nm² at 3.64–3.82 Å", "structure": {"cell_A": [[4.399, 0.0, 0.0], [0.0, 6.221, 0.0], [0.0, 0.0, 57.6]], "symbols": "Si Fe Si Fe Fe Fe Si Si Si Fe Si Fe Fe Fe Si Si Si Fe Si Fe Fe Fe Si Si Si Fe Si Fe Fe Fe Si Si Si Fe Si Fe Fe Fe Si Si Si Fe Si Fe Fe Fe Si Si Si Fe Si Fe Fe Fe Si Si Si Fe Si Fe Fe Fe Si Si Ba F F Ba F F Ba F F Ba F F Ba F F Ba F F Ba F F Ba F F Ba F F", "substrate_atoms": 64, "positions_from_the_learned_potential_A": [[2.65, 6.09, 6.97], [0.47, 5.55, 7.55], [1.75, 3.68, 7.57], [3.93, 3.19, 8.2], [1.73, 1.53, 8.36], [2.7, 5.34, 9.11], [3.98, 1.02, 8.88], [0.41, 4.69, 9.63], [2.61, 3.08, 10.01], [0.48, 2.4, 10.57], [1.8, 0.59, 10.58], [3.91, 0.01, 11.29], [1.71, 4.66, 11.46], [2.69, 2.25, 12.13], [3.99, 4.09, 12.13], [0.4, 1.56, 12.7], [2.6, 0.0, 13.12], [0.5, 5.52, 13.68], [1.8, 3.68, 13.68], [3.9, 3.11, 14.39], [1.7, 1.56, 14.54], [2.7, 5.37, 15.24], [4.0, 0.99, 15.24], [0.4, 4.67, 15.81], [2.6, 3.11, 16.23], [0.5, 2.41, 16.79], [1.8, 0.57, 16.79], [3.9, 0.0, 17.5], [1.7, 4.67, 17.65], [2.7, 2.26, 18.35], [4.0, 4.1, 18.35], [0.4, 1.56, 18.92], [2.6, 0.0, 19.34], [0.5, 5.52, 19.9], [1.8, 3.68, 19.9], [3.9, 3.11, 20.61], [1.7, 1.56, 20.76], [2.7, 5.37, 21.46], [4.0, 0.99, 21.46], [0.4, 4.67, 22.03], [2.6, 3.11, 22.45], [0.5, 2.41, 23.01], [1.8, 0.57, 23.01], [3.9, 0.0, 23.72], [1.7, 4.67, 23.87], [2.7, 2.26, 24.57], [4.0, 4.1, 24.57], [0.4, 1.56, 25.14], [2.6, 0.0, 25.56], [0.49, 5.52, 26.12], [1.8, 3.69, 26.12], [3.91, 3.12, 26.8], [1.7, 1.55, 26.96], [2.68, 5.38, 27.68], [4.0, 0.97, 27.68], [0.4, 4.7, 28.26], [2.6, 3.08, 28.6], [0.49, 2.45, 29.16], [1.77, 0.54, 29.38], [3.92, 0.05, 29.94], [1.75, 4.58, 30.05], [2.62, 2.28, 30.69], [3.98, 4.1, 30.71], [0.36, 1.67, 31.34], [2.52, 5.95, 50.54], [0.32, 4.53, 50.63], [0.32, 1.15, 50.62], [0.32, 2.84, 48.59], [2.52, 1.29, 48.51], [2.52, 4.4, 48.51], [2.52, 5.95, 46.33], [0.32, 4.4, 46.36], [0.32, 1.28, 46.36], [0.32, 2.84, 44.19], [2.52, 1.3, 44.19], [2.52, 4.38, 44.18], [2.52, 5.95, 42.03], [0.32, 4.41, 42.03], [0.32, 1.27, 42.03], [0.32, 2.84, 39.87], [2.52, 1.3, 39.87], [2.52, 4.38, 39.87], [2.52, 5.95, 37.73], [0.32, 4.41, 37.68], [0.32, 1.27, 37.67], [0.32, 2.85, 35.56], [2.53, 1.25, 35.41], [2.51, 4.35, 35.57], [2.5, 5.83, 33.37], [0.3, 4.62, 33.64], [0.42, 1.46, 33.13]], "relaxed_positions_A": [[2.65, 6.09, 6.97], [0.47, 5.55, 7.55], [1.75, 3.68, 7.57], [3.93, 3.19, 8.2], [1.73, 1.53, 8.36], [2.7, 5.34, 9.11], [3.98, 1.02, 8.88], [0.41, 4.69, 9.63], [2.61, 3.08, 10.01], [0.48, 2.4, 10.57], [1.8, 0.59, 10.58], [3.91, 0.01, 11.29], [1.71, 4.66, 11.46], [2.69, 2.25, 12.13], [3.99, 4.09, 12.13], [0.4, 1.56, 12.7], [2.6, 0.0, 13.12], [0.5, 5.52, 13.68], [1.8, 3.68, 13.68], [3.9, 3.11, 14.39], [1.7, 1.56, 14.54], [2.7, 5.37, 15.24], [4.0, 0.99, 15.24], [0.4, 4.67, 15.81], [2.6, 3.11, 16.23], [0.5, 2.41, 16.79], [1.8, 0.57, 16.79], [3.9, 0.0, 17.5], [1.7, 4.67, 17.65], [2.7, 2.26, 18.35], [4.0, 4.1, 18.35], [0.4, 1.56, 18.92], [2.6, 0.0, 19.34], [0.5, 5.52, 19.9], [1.8, 3.68, 19.9], [3.9, 3.11, 20.61], [1.7, 1.56, 20.76], [2.7, 5.37, 21.46], [4.0, 0.99, 21.46], [0.4, 4.67, 22.03], [2.6, 3.11, 22.45], [0.5, 2.41, 23.01], [1.8, 0.57, 23.01], [3.9, 0.0, 23.72], [1.7, 4.67, 23.87], [2.7, 2.26, 24.57], [4.0, 4.1, 24.57], [0.4, 1.56, 25.14], [2.6, 0.0, 25.56], [0.49, 5.52, 26.12], [1.79, 3.68, 26.12], [3.91, 3.12, 26.79], [1.7, 1.55, 26.96], [2.68, 5.37, 27.68], [4.0, 0.96, 27.71], [0.4, 4.7, 28.27], [2.61, 3.09, 28.58], [0.5, 2.43, 29.18], [1.77, 0.52, 29.43], [3.92, 0.05, 29.98], [1.75, 4.54, 30.05], [2.64, 2.32, 30.66], [3.98, 4.11, 30.73], [0.35, 1.69, 31.36], [2.52, 5.94, 50.53], [0.32, 4.52, 50.61], [0.32, 1.15, 50.6], [0.32, 2.84, 48.58], [2.52, 1.28, 48.49], [2.52, 4.39, 48.49], [2.52, 5.95, 46.32], [0.32, 4.4, 46.35], [0.32, 1.27, 46.35], [0.32, 2.84, 44.17], [2.52, 1.29, 44.17], [2.52, 4.38, 44.17], [2.52, 5.95, 42.01], [0.32, 4.4, 42.01], [0.32, 1.27, 42.01], [0.32, 2.84, 39.85], [2.52, 1.29, 39.86], [2.52, 4.38, 39.85], [2.52, 5.94, 37.69], [0.32, 4.4, 37.71], [0.32, 1.26, 37.69], [0.32, 2.85, 35.55], [2.53, 1.25, 35.44], [2.52, 4.31, 35.62], [2.5, 5.85, 33.37], [0.31, 4.75, 33.84], [0.43, 1.5, 33.12]], "largest_force_eV_per_A": 0.037}, "notes_on_the_results": {"warnings": ["Alone, the slab of FeSi has states deep in its gap, as a face that isn't fully reconstructed does. Its bare levels, the dipole and the work may therefore be far from a real surface's, and so may the line-up where the crystals hardly bond.", "The joined cell has next to no gap in r²SCAN, so the offsets depend on how the states there are filled."]}, "run_times": ["structure search with the learned potential PET-MAD and D3 (91 atoms): 155 s on 16 vCPUs (AMD EPYC).", "r²SCAN+rVV10 potentials and edges of a bulk crystal in our DFT code, 2 runs (3 to 8 atoms): 6 to 10 s each on 16 vCPUs (AMD EPYC).", "HSE06 band edges of a bulk crystal in our DFT code, 2 runs (3 to 8 atoms): 6 to 10 s each on 16 vCPUs (AMD EPYC).", "r²SCAN+rVV10 relaxation of a slab in our DFT code, 3 runs (27 to 91 atoms): 32 to 577 s each on 16 vCPUs (AMD EPYC, Intel Xeon).", "r²SCAN+rVV10 single point of a slab in our DFT code, 3 runs (27 to 91 atoms): 33 to 168 s each on 16 vCPUs (AMD EPYC, Intel Xeon)."]}